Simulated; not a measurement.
{"series": "Adsorption of compounds of Al on TiN(111), with a full layer of NH in the places of the next N", "what_changes": "the ligands", "about": "These values are gathered from the members' own records, and the series may have further members that aren't given here. A pair of members is compared in the methods that have both. The methods disagree on it if two put it in opposite orders, each by more than any stated margin, and it's otherwise too close to tell if one is within that margin. Signs are counted likewise. A percentage is null where the mean size is within the margin. Agreement between methods doesn't show that they're right.", "quantities": [{"quantity": "adsorption energy, in eV", "methods_and_checks": ["Plane-wave PAW DFT, with one adsorbate in a periodic slab's cell. A learned potential proposed the poses, r²SCAN+rVV10 relaxed the best, and the other functionals took its lowest structure, which they relaxed again on metals and left as it was elsewhere, so another form may be lower in them. Each value is for the lowest structure found in which the adsorbate stays whole, counted from the clean slab and the free adsorbate, and is negative for binding. A member that reacted in every start, or in effect in its lowest structure, is missing. Reactions weren't searched for and no barrier was calculated, so a member with no remark on a lower product may be only metastable too. Members can also differ in their cell, as each one's coverage shows, and unlike surfaces in their slab's thickness and in how fully they're ended."], "members": [{"member": "AlCl3", "note": "1.1 per nm²; Al bonded to the surface's N at 1.86 Å, hydrogen-bonded, with 1 N–H bond of the slab opened; counted from the monomer, though its vapour can be largely dimers; its class is unchecked against measurements", "r²SCAN+rVV10": -2.37, "rev-vdW-DF2": -2.15, "vdW-DF2": -1.74}, {"member": "AlMeCl2", "note": "1.1 per nm²; Al bonded to the surface's N at 1.93 Å, hydrogen-bonded; counted from the monomer, though its vapour can be largely dimers; its class is unchecked against measurements", "r²SCAN+rVV10": -1.69, "rev-vdW-DF2": -1.48, "vdW-DF2": -1.11}, {"member": "AlHMe2", "note": "1.1 per nm²; Al bonded to the surface's N at 2.01 Å; counted from the monomer, though its vapour can be largely dimers; the search also met a lower product of a reaction, at -1.47 eV in r²SCAN+rVV10; its class is unchecked against measurements", "r²SCAN+rVV10": -1.19, "rev-vdW-DF2": -1.0, "vdW-DF2": -0.66}, {"member": "AlMe2Cl", "note": "1.1 per nm²; Al bonded to the surface's N at 1.93 Å, hydrogen-bonded, with 1 N–H bond of the slab opened; counted from the monomer, though its vapour can be largely dimers; its class is unchecked against measurements", "r²SCAN+rVV10": -1.5, "rev-vdW-DF2": -1.28, "vdW-DF2": -0.93}, {"member": "AlMe3", "note": "1.1 per nm²; Al bonded to the surface's N at 2.04 Å; counted from the monomer, though its vapour can be largely dimers; its class is unchecked against measurements", "r²SCAN+rVV10": -1.0, "rev-vdW-DF2": -0.8, "vdW-DF2": -0.47}, {"member": "AlMe2(OiPr)", "note": "1.1 per nm²; Al bonded to the surface's N at 1.98 Å, hydrogen-bonded; counted from the monomer, though its vapour can be largely dimers; its class is unchecked against measurements", "r²SCAN+rVV10": -1.39, "rev-vdW-DF2": -1.17, "vdW-DF2": -0.8}, {"member": "AlEt3", "note": "1.1 per nm²; Al bonded to the surface's N at 2.04 Å; counted from the monomer, though its vapour can be largely dimers; its class is unchecked against measurements", "r²SCAN+rVV10": -1.16, "rev-vdW-DF2": -0.93, "vdW-DF2": -0.57}, {"member": "Al(NMe2)3", "note": "1.1 per nm²; Al bonded to the surface's N at 1.96 Å, hydrogen-bonded; counted from the monomer, though its vapour can be largely dimers; its class is unchecked against measurements", "r²SCAN+rVV10": -1.15, "rev-vdW-DF2": -0.96, "vdW-DF2": -0.44}], "agreement": {"margin": 0.05, "all methods": {"on_each_member's_sign": {"agree": 8, "disagree": 0}, "on_each_pair's_order": {"agree": 24, "disagree": 0, "too_close_to_tell": 4}}, "rev-vdW-DF2 against r²SCAN+rVV10": {"on_each_member's_sign": {"agree": 8, "disagree": 0}, "on_each_pair's_order": {"agree": 25, "disagree": 0, "too_close_to_tell": 3}, "mean_difference": 0.21, "mean_absolute_difference_as_percent_of_the_mean_size": 14.7, "mean_absolute_difference_in_changes_between_members_as_percent_of_their_mean_size": 3.7}, "vdW-DF2 against r²SCAN+rVV10": {"on_each_member's_sign": {"agree": 8, "disagree": 0}, "on_each_pair's_order": {"agree": 24, "disagree": 0, "too_close_to_tell": 4}, "mean_difference": 0.591, "mean_absolute_difference_as_percent_of_the_mean_size": 41.3, "mean_absolute_difference_in_changes_between_members_as_percent_of_their_mean_size": 13.5}}}]}